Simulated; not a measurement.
{"series": "Ordered monolayers: R–NH₂ → RNH₂*; bare tetragonal SrTiO₃(001), TiO₂-ended; 4.95 molecules per nm²", "what_changes": "the tail", "about": "These values are gathered from the members' own records, and the series may have further members that aren't given here. A pair of members is compared in the methods that have both. The methods disagree on it if two put it in opposite orders, each by more than any stated margin, and it's otherwise too close to tell if one is within that margin. Signs are counted likewise. A percentage is null where the mean size is within the margin. Agreement between methods doesn't show that they're right.", "quantities": [{"quantity": "the energy of the equation, per molecule, in eV", "methods_and_checks": ["Plane-wave PAW DFT in VASP 6.6.1, at 0 K with no vibrations. rev-vdW-DF2 relaxed the structures, and r²SCAN+rVV10, optB88-vdW and BEEF-vdW are single points on those. These calculations missed our marks against measured monolayers, as their changes of work function are off by 69 to 87%, mostly too negative, and their energies are unchecked. A second, harder search of 55 random layers found a packing over 0.1 eV lower for 3 of them, by up to 0.3 eV (16%). It moved their changes of work function, which depend strongly on the packing, by about 0.14 eV (12%) on average, and by up to 1.6 eV."], "members": [{"member": "R = butyl", "rev-vdW-DF2": -1.29, "r²SCAN+rVV10": -1.41, "optB88-vdW": -1.49, "BEEF-vdW": -1.0}, {"member": "R = phenyl", "note": "Not every molecule has a bond to the face, going by distances.", "rev-vdW-DF2": -1.13, "r²SCAN+rVV10": -1.27, "optB88-vdW": -1.35, "BEEF-vdW": -0.75}, {"member": "R = octyl", "rev-vdW-DF2": -1.62, "r²SCAN+rVV10": -1.74, "optB88-vdW": -1.97, "BEEF-vdW": -1.24}, {"member": "R = dodecyl", "rev-vdW-DF2": -1.97, "r²SCAN+rVV10": -2.07, "optB88-vdW": -2.45, "BEEF-vdW": -1.57}, {"member": "R = octadecyl", "rev-vdW-DF2": -2.48, "r²SCAN+rVV10": -2.61, "optB88-vdW": -3.18, "BEEF-vdW": -1.86}], "agreement": {"margin": 0.1, "all methods": {"on_each_member's_sign": {"agree": 5, "disagree": 0}, "on_each_pair's_order": {"agree": 10, "disagree": 0}}, "r²SCAN+rVV10 against rev-vdW-DF2": {"on_each_member's_sign": {"agree": 5, "disagree": 0}, "on_each_pair's_order": {"agree": 10, "disagree": 0}, "mean_difference": -0.122, "mean_absolute_difference_as_percent_of_the_mean_size": 7.2, "mean_absolute_difference_in_changes_between_members_as_percent_of_their_mean_size": 2.7}, "optB88-vdW against rev-vdW-DF2": {"on_each_member's_sign": {"agree": 5, "disagree": 0}, "on_each_pair's_order": {"agree": 10, "disagree": 0}, "mean_difference": -0.39, "mean_absolute_difference_as_percent_of_the_mean_size": 23.0, "mean_absolute_difference_in_changes_between_members_as_percent_of_their_mean_size": 37.3}, "BEEF-vdW against rev-vdW-DF2": {"on_each_member's_sign": {"agree": 5, "disagree": 0}, "on_each_pair's_order": {"agree": 10, "disagree": 0}, "mean_difference": 0.414, "mean_absolute_difference_as_percent_of_the_mean_size": 24.4, "mean_absolute_difference_in_changes_between_members_as_percent_of_their_mean_size": 20.1}}}, {"quantity": "the change of work function, in eV", "methods_and_checks": ["Plane-wave PAW DFT in VASP 6.6.1, at 0 K with no vibrations. rev-vdW-DF2 relaxed the structures, and r²SCAN+rVV10, optB88-vdW and BEEF-vdW are single points on those. These calculations missed our marks against measured monolayers, as their changes of work function are off by 69 to 87%, mostly too negative, and their energies are unchecked. A second, harder search of 55 random layers found a packing over 0.1 eV lower for 3 of them, by up to 0.3 eV (16%). It moved their changes of work function, which depend strongly on the packing, by about 0.14 eV (12%) on average, and by up to 1.6 eV."], "members": [{"member": "R = butyl", "rev-vdW-DF2": -2.85, "r²SCAN+rVV10": -2.86, "optB88-vdW": -2.86, "BEEF-vdW": -2.85}, {"member": "R = phenyl", "note": "Not every molecule has a bond to the face, going by distances.", "rev-vdW-DF2": -1.48, "r²SCAN+rVV10": -1.46, "optB88-vdW": -1.49, "BEEF-vdW": -1.47}, {"member": "R = octyl", "rev-vdW-DF2": -2.88, "r²SCAN+rVV10": -2.88, "optB88-vdW": -2.89, "BEEF-vdW": -2.87}, {"member": "R = dodecyl", "rev-vdW-DF2": -2.89, "r²SCAN+rVV10": -2.89, "optB88-vdW": -2.9, "BEEF-vdW": -2.88}, {"member": "R = octadecyl", "rev-vdW-DF2": -2.68, "r²SCAN+rVV10": -2.67, "optB88-vdW": -2.68, "BEEF-vdW": -2.67}], "agreement": {"margin": 0.3, "all methods": {"on_each_member's_sign": {"agree": 5, "disagree": 0}, "on_each_pair's_order": {"agree": 4, "disagree": 0, "too_close_to_tell": 6}}, "r²SCAN+rVV10 against rev-vdW-DF2": {"on_each_member's_sign": {"agree": 5, "disagree": 0}, "on_each_pair's_order": {"agree": 4, "disagree": 0, "too_close_to_tell": 6}, "mean_difference": 0.004, "mean_absolute_difference_as_percent_of_the_mean_size": 0.3, "mean_absolute_difference_in_changes_between_members_as_percent_of_their_mean_size": 2.3}, "optB88-vdW against rev-vdW-DF2": {"on_each_member's_sign": {"agree": 5, "disagree": 0}, "on_each_pair's_order": {"agree": 4, "disagree": 0, "too_close_to_tell": 6}, "mean_difference": -0.008, "mean_absolute_difference_as_percent_of_the_mean_size": 0.3, "mean_absolute_difference_in_changes_between_members_as_percent_of_their_mean_size": 0.7}, "BEEF-vdW against rev-vdW-DF2": {"on_each_member's_sign": {"agree": 5, "disagree": 0}, "on_each_pair's_order": {"agree": 4, "disagree": 0, "too_close_to_tell": 6}, "mean_difference": 0.008, "mean_absolute_difference_as_percent_of_the_mean_size": 0.3, "mean_absolute_difference_in_changes_between_members_as_percent_of_their_mean_size": 0.7}}}]}